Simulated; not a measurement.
{"formula": "Sr3MgGe2O8", "space_group": "C2/c", "property": "band gap", "method": {"name": "HSE06, without phonons or spin–orbit coupling, but for the values that name the coupling", "program": "dft"}, "values": {"band_gap_eV": 5.66, "gap_type": "direct", "valence_top_at": "Γ", "conduction_bottom_at": "Γ", "least_direct_gap_eV": 5.66, "band_gap_with_spin_orbit_eV": 5.66}, "structure": {"cell": {"a": 9.614, "b": 5.608, "c": 14.072, "beta": 90.97}, "sites": [["Sr", "4e", 0, 0.0624, 0.25], ["Sr", "8f", 0.1732, 0.4804, 0.5846], ["Mg", "4a", 0, 0, 0], ["Ge", "8f", 0.1592, 0.4819, 0.8616], ["O", "8f", 0.0609, 0.2234, 0.8812], ["O", "8f", 0.0748, 0.2878, 0.4259], ["O", "8f", 0.1784, 0.4051, 0.2484], ["O", "8f", 0.1826, 0.0507, 0.075]], "relaxed_in": "r²SCAN", "starting_structure": "a guess, made by putting other elements into another crystal's structure, and relaxing or resizing it with learned potentials"}, "ground_state": {"method": "r²SCAN", "program": "dft", "energy_above_hull_meV_per_atom": 1, "band_gap_eV": 4.62, "magnetic_order": "none"}, "notes_on_the_results": {"notes": ["Spin–orbit coupling doesn't change the gap in r²SCAN on this structure, and so is taken not to change HSE06's."], "on_the_method": {"known_error": "In our tests on crystals other than halides to which it gave 4 to 6 eV, HSE06 missed 14 measured band gaps by 0.4 eV on average, nearly always too narrow, and 28 edges of absorption by as much, either way."}}, "run_times": {"this_property": ["HSE06 single point with band energies (28 atoms, 24 k-points, bands at 3 k-points): 54 s on 16 vCPUs (AMD EPYC).", "r²SCAN+SOC single point with band energies (28 atoms, 32 k-points, with a search for the band edges over many further k-points): 27 s on 16 vCPUs (AMD EPYC).", "Together these used 22 vCPU-minutes.", "Of these, the runs added for a study of the band edges with spin–orbit coupling (methods run: r²SCAN+SOC) used 7.2 vCPU-minutes.", "A calculation may also rest on runs that weren't added for it."]}}